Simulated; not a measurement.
{"formula": "FrICl2", "space_group": "R-3m", "property": "relaxed structure and formation energy", "method": {"name": "r²SCAN+rVV10", "program": "dft", "known_error": "On compounds with a large volume per atom in our tests, it missed measured formation enthalpies by 0.06 eV per atom and volumes by 1.7% on average."}, "notes": ["A learned potential took the relaxation's first steps, and DFT finished it. No distortion of lower symmetry was looked for, except any that an order of spins or orbitals brings, so the crystal may be unstable against one.", "The values with spin–orbit coupling rest on a further run, with no atom moved. All the others leave it out.", "The hull is built from a list of measured and predicted phases of these elements, in the same method. Most of those were relaxed by a learned potential and then loosely by DFT, which in a few left the potential's cell as it was.", "The formation energy is relative to bcc Fr (a calculated form, as the solid has never been made), solid I₂ and Cl₂ molecules.", "Rough estimates, from structures that learned potentials relaxed, put some other structures of this formula higher, and DFT didn't calculate them.", "Nearly all the compounds of Fr from which the hull is built are copies of like elements' compounds, so a missing competing phase is likelier than usual.", "Francium has no stable isotope, so this crystal is radioactive.", "The gap of a halide in r²SCAN+rVV10 is typically 25 to 35% too narrow, by our tests."], "structure": {"cell": {"a": 6.312, "c": 12.338}, "sites": [["Fr", "3a", 0, 0, 0], ["I", "3b", 0, 0, 0.5], ["Cl", "6c", 0, 0, 0.2928]], "relaxed_in": "r²SCAN+rVV10", "before_relaxation": {"source": "a guess, made by putting other elements into another crystal's structure, with its cell estimated from like compounds, by learned potentials and a fit to DFT's volumes", "space_group": "R-3m", "cell": {"a": 6.43, "c": 12.583}, "sites": [["Fr", "3a", 0, 0, 0], ["I", "3b", 0, 0, 0.5], ["Cl", "6c", 0, 0, 0.2937]]}}, "values": {"formation_energy_eV_per_atom": -1.359, "energy_above_hull_meV_per_atom": 0, "band_gap_eV": 2.48, "gap_is_direct": false, "least_direct_gap_eV": 2.78, "density_g_per_cm3": 4.92, "volume_Å3_per_atom": 35.48, "magnetic_order": "none", "formation_energy_with_spin_orbit_eV_per_atom": -1.362, "band_gap_with_spin_orbit_eV": 2.38, "least_direct_gap_with_spin_orbit_eV": 2.59, "dimensions_of_bonding": 3, "is_polar": false, "nearest_neighbours_Å": {"I–Cl": 2.56, "Fr–Cl": 3.61}, "neighbours": {"Fr": "8 Cl (2 at 3.61 and 6 at 3.68 Å) and 6 I at 4.18 Å", "I": "2 Cl at 2.56 Å (180° apart) and 6 Fr at 4.18 Å", "Cl": "1 I at 2.56 Å and 4 Fr (1 at 3.61 and 3 at 3.68 Å)"}, "lowest_mixture_of_other_formulas": [{"formula": "FrICl4", "space_group": "C2/c", "share_of_atoms": 0.5, "formation_energy_eV_per_atom": -1.078, "structure_is_by_analogy": true}, {"formula": "FrI2Cl", "space_group": "Pnma", "share_of_atoms": 0.333, "formation_energy_eV_per_atom": -1.145, "structure_is_by_analogy": true}, {"formula": "FrCl", "space_group": "Pm-3m", "share_of_atoms": 0.167, "formation_energy_eV_per_atom": -2.266, "structure_is_by_analogy": true}], "energy_above_that_mixture_meV_per_atom": -61}, "notes_on_the_results": {"notes": ["The relaxed crystal is itself among the listed phases, one built by analogy with a form of CsICl₂.", "No moments survive from a start with parallel spins.", "The band gap is indirect, from the zone-boundary point k = (0, 0.5, 1) to a point near k = (0, 0, 0.62). The least direct gap lies at a point near k = (0, 0.37, 1.33). Here k is in the reciprocal axes of the conventional cell."]}, "run_times": {"relaxation_and_ground_state": ["The learned potential PET-MAD, first guess at the structure, which DFT may not use (4 atoms): 16 s on 4 vCPUs (AMD EPYC).", "r²SCAN+rVV10 single point, 2 runs (4 atoms): 14 s (50 k-points) and 33 s (4×4×4 k-mesh, spin-polarised) on 4 vCPUs (Intel Xeon).", "r²SCAN+rVV10 relaxation, 2 runs (4 atoms): 41 s (7×7×7 k-mesh, 2 steps) and 61 s (4×4×4 k-mesh, 6 steps) on 4 vCPUs (Intel Xeon).", "r²SCAN+rVV10 single point with band energies, 2 runs (4 atoms, 80 k-points): 14 s (bands at 28 k-points) and 20 s (bands at 71 k-points) on 4 vCPUs (Intel Xeon).", "r²SCAN+rVV10+SOC single point with band energies (4 atoms, 50 k-points, bands at 12 k-points): 36 s on 4 vCPUs (Intel Xeon).", "Together these used 16 vCPU-minutes."]}}